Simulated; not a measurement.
{"formula": "Cs3OsO5", "space_group": "Cmcm", "property": "orbital make-up of the electronic states", "method": {"name": "r²SCAN, with Löwdin's projections of the states", "program": "our DFT code", "known_error": "In our tests on 61 crystals, our DFT code and VASP agreed within 0.05 eV on a centre and 1 point on a share nine times in ten, but another choice of orbitals often changes a share by 10 to 60% of itself, and typically moves a centre by 0.1 eV, or by 0.3 for an early metal's d and 0.7 for a metal's p."}, "notes": ["Our DFT code projects the states on free atoms' orbitals, made orthogonal by Löwdin's method, and our own script averages over energy, so counts and shares are approximate.", "A shell's centre is the mean energy of the middle 80% of its filled states, over all its element's atoms, and its marks are the means around their 10% and 90% points. Its count includes its share of the bonds, so a formally empty shell has one too.", "What a shell has below the lowest energy that is counted, as in the 2s bands of N, O and F, is left out, so its count can be short.", "Energies are from the valence-band top, and states are counted down to −12 eV, or −17 for Cs 5p. A shell may have gaps between its marks, so its centre is a mean and needn't be a level. Weight in a distant band can pull a mark far out, and the centre too.", "The shares of the highest filled and the lowest empty state are means over any states that are degenerate with them. Those within 0.3 eV can differ, since a flatter band nearby can outweigh that state.", "The rest of the states lies in shells that aren't named, such as most elements' outer s, or in no orbital, as between the atoms. Most metals' empty p shells aren't projected on, so their neighbours' counts and shares take in part of that weight.", "The empty d shell of Cs isn't projected on, so the other atoms' shares take in part of that weight.", "These states are calculated without spin–orbit coupling, which would split Cs 5p and Os 5d.", "The remaining notes are on the crystal's structure and ground state.", "The magnetic orders were compared without spin–orbit coupling, which is strong on Os, and can change which is lowest.", "r²SCAN can choose the wrong magnetic order, or give one to a crystal that really has none."], "caution": "The crystal's structure or ground state is in some doubt; see the notes after the results.", "values": {"filled_shells": {"Cs 5p": {"electrons_per_atom": 5.9, "centre_eV": -8.87, "lower_mark_eV": -9.5, "upper_mark_eV": -7.9}, "Os 5d": {"electrons_per_atom": 4.9, "centre_eV": -6.65, "lower_mark_eV": -7.6, "upper_mark_eV": -3.1}, "O 2p": {"electrons_per_atom": 4.9, "centre_eV": -3.86, "lower_mark_eV": -7.1, "upper_mark_eV": -2.0}}, "shares_within_0.3_eV_of_the_valence_band_top_percent": {"O 2p": 53, "Os 5d": 41, "the rest": 6}, "shares_within_0.3_eV_of_the_conduction_band_bottom_percent": {"O 2p": 49, "Os 5d": 44, "the rest": 7}, "shares_of_the_highest_filled_state_percent": {"O 2p": 55, "Os 5d": 41, "the rest": 4}, "shares_of_the_lowest_empty_state_percent": {"Os 5d": 44, "O 2p": 43, "the rest": 14}}, "structure": {"cell": {"a": 9.757, "b": 8.721, "c": 9.121}, "sites": [["Cs", "4c", 0, 0.2014, 0.25], ["Cs", "8e", 0.2723, 0, 0], ["Os", "4c", 0, 0.7475, 0.25], ["O", "4c", 0, 0.5392, 0.25], ["O", "8f", 0, 0.1608, 0.5758], ["O", "8g", 0.1924, 0.7452, 0.25]], "relaxed_in": "r²SCAN", "starting_structure": "a guess, made by putting other elements into another crystal's structure, and relaxing or resizing it with learned potentials"}, "ground_state": {"method": "r²SCAN", "program": "our DFT code", "energy_above_hull_meV_per_atom": 0, "magnetic_order": "antiferromagnetic"}, "notes_on_the_results": {"notes": ["The highest energy at which Cs 5p holds most of the states is −8.38 eV, and the next band begins 1.05 eV above that.", "The remaining notes are on the crystal's structure and ground state.", "Without a U, the gap in r²SCAN of a compound with moments on an open d shell can be several times too narrow."]}, "run_times": {"this_property": ["Our DFT code, r²SCAN single point with density of states (18 atoms, 100 k-points, 486-point k-mesh for the density of states, spin-polarised): 92 s on 16 vCPUs (AMD EPYC)."]}}